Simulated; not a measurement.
{"material": "P2/c InTaO₄(010) on Fd-3m C(100)", "family": "junctions of semiconductors and insulators", "design": {"substrate": "C", "film": "InTaO4", "fit": 1}, "method": "One abrupt interface between two stoichiometric slabs in vacuum, at 0 K, with the film strained to the substrate. Indices are on the axes of each space group's standard setting. Each crystal was relaxed beforehand in r²SCAN+rVV10 in VASP. The learned potential PET-MAD ranked its faces and endings, and with D3 chose the arrangement, and but for magnetic metals and some other magnets set the film's thinning and inner displacements and each slab's far face, which DFT holds as they are. r²SCAN+rVV10 in our DFT code (PAW, 480 eV, dipole correction) relaxed up to 6 Å on each side of the interface, and the same atoms of each slab alone, for up to three pairs of endings. The values are those of the pair with the highest work of separation less the cost of its two cuts, which is the potential's less what the bare slabs gain in DFT. Band edges are those of the unstrained bulk crystals in HSE06, plus any spin–orbit shift from r²SCAN in VASP, lined up by the atoms' potentials in each slab's middle, and followed to the interface along any field there.", "check_against_measurements": {"summary": "The valence offsets were compared with published measurements on 103 pairs, whatever face was measured, and the conduction offsets on 40, many of them derived from measured gaps. They were 0.91 and 0.93 eV off (root mean square). Half of the valence offsets were within 0.38 eV, but 19 missed by over 1 eV, and the worst by 3.9 eV. Sorted afterwards, those with a face that is said to be made neutral by a partly filled plane, or with a warning of a field, did no better than predicting no change, and those with a gap of over 6 eV were about 1.2 eV off. The work and the dipole are unchecked. About a fifth of the library was added after this comparison: most of its magnets, ordered alloys and semimetals, every crystal of over 24 atoms, and those with Pr, Nd or a noble gas.", "properties": {"valence offset": {"bar": "missed, with a mean error in a change of 0.92 eV, against a bar of 0.35 and 1.76 for predicting no change", "least_change_taken_as_resolved": "0.95 eV"}, "conduction offset": {"bar": "missed, with a mean error in a change of 0.70 eV, against a bar of 0.35 and 1.42 for predicting no change", "least_change_taken_as_resolved": "0.95 eV"}}}, "known_limit": "Our DFT code often warns that a k-mesh, which is shifted off Γ, lacks the crystal's symmetry. For 107 bulk crystals with that warning, the HSE06 gaps were within 0.1 eV of VASP's. Its effect on the slabs is untested.", "warnings": ["Nothing tests how far the two crystals would react in time, or whether this interface could be grown. Other faces, endings or oxygen contents can give very different values."], "caution": "Some of these results are doubtful; see the notes after them.", "substrate": {"formula": "C", "space_group": "Fd-3m", "lattice_lengths_A": [3.559, 3.559, 3.559], "face": "(100)", "cells_in_the_ending": 1, "outer_planes_before_relaxing": "C, C at 0.9 Å, C at 1.8 Å, C at 2.7 Å", "hse06_gap_eV": 5.3, "r2scan_rvv10_gap_without_spin_orbit_coupling_eV": 4.34, "spin_orbit_coupling_included": false, "bare_ionisation_energy_eV": 6.67, "bare_electron_affinity_eV": 1.37}, "film": {"formula": "InTaO4", "space_group": "P2/c", "lattice_lengths_A": [4.837, 5.782, 5.162], "face": "(010)", "cells_in_the_ending": 1, "outer_planes_before_relaxing": "O₂, In at 0.3 Å, Ta at 1.2 Å, O₂ at 1.6 Å", "on_the_relaxed_bare_face": "each element's outermost atom lies at a depth of 0.0 Å for O, 0.5 Å for In and 1.1 Å for Ta", "note": "The lattice lengths are the unstrained crystal's, and the bare levels the strained film's.", "hse06_gap_eV": 5.36, "r2scan_rvv10_gap_without_spin_orbit_coupling_eV": 4.31, "spin_orbit_coupling_included": true, "bare_ionisation_energy_eV": 8.13, "bare_electron_affinity_eV": 2.77}, "fit": "1 cell of InTaO₄(010) on 4 of C(100), with [100] along [011], in 25.3 Å² and 120 atoms; the film is strained by +4.3% and −2.7% in the plane and −1.1% along its normal", "values": {"valence_offset_eV": -2.94, "conduction_offset_eV": -2.88, "work_of_separation_J_per_m2": 2.63, "shortest_distance_across_A": 1.42, "interface_dipole_eV": -1.48, "alignment": "staggered (type II), with the lower conduction edge in InTaO₄ and the higher valence edge in C"}, "standard_errors": {}, "definitions": {"valence_offset_eV": "The film's valence edge less the substrate's.", "conduction_offset_eV": "The film's conduction edge less the substrate's.", "work_of_separation_J_per_m2": "The energy to part the interface into two relaxed slabs, with the film still strained.", "shortest_distance_across_A": "The shortest distance between an atom of the substrate and one of the film.", "interface_dipole_eV": "How far joining raises the film's levels against the substrate's, from where a common vacuum level puts them."}, "search": ["the learned potential PET-MAD, with D3's dispersion, relaxed 32 placings, and has a work of separation of 2.20 J/m² for this one", "C ends, before relaxing and in one cell of its face, in C, C at 0.9 Å, C at 1.8 Å, C at 2.7 Å", "InTaO₄ ends, before relaxing and in one cell of its face, in O₂, In at 0.3 Å, Ta at 1.2 Å, O₂ at 1.6 Å", "the far face of C, away from the interface, is capped with hydrogen, which the count of atoms includes"], "other_endings": [], "bonding": "shortest distance across 1.42 Å (O–C, the film's atom first); contacts within 1.17 times their covalent radii and 0.7 Å of both atoms' shortest: O–C 7.9 per nm² at 1.42–1.44 Å, In–C 3.9 per nm² at 2.19 Å, Ta–C 3.9 per nm² at 2.34 Å", "structure": {"cell_A": [[5.033, 0.0, 0.0], [0.0, 5.033, 0.0], [0.0, 0.0, 50.4]], "symbols": "C C C C C C C C C C C C C C C C H H C C C C C C C C C C C C C C C C H H C C C C C C C C C C C C C C C C H H C C C C C C C C C C C C C C C C H H O O In Ta O O O O Ta In O O O O In Ta O O O O Ta In O O O O In Ta O O O O Ta In O O O O In Ta O O O O Ta In O O", "substrate_atoms": 72, "positions_from_the_learned_potential_A": [[0.15, 1.26, 7.77], [5.03, 0.0, 8.6], [1.26, 0.0, 9.5], [1.26, 1.26, 10.39], [5.03, 1.26, 11.27], [0.0, 0.0, 12.16], [1.26, 0.0, 13.05], [1.26, 1.26, 13.94], [0.0, 1.26, 14.83], [0.0, 0.0, 15.72], [1.26, 0.0, 16.61], [1.25, 1.26, 17.49], [0.0, 1.26, 18.43], [0.01, 0.0, 19.35], [1.37, 0.02, 20.14], [1.7, 1.23, 21.02], [4.79, 1.26, 6.75], [1.15, 1.26, 7.52], [0.15, 3.78, 7.77], [5.03, 2.52, 8.6], [1.26, 2.52, 9.5], [1.26, 3.77, 10.39], [5.03, 3.77, 11.27], [0.0, 2.52, 12.16], [1.26, 2.52, 13.05], [1.26, 3.77, 13.94], [0.0, 3.77, 14.83], [0.0, 2.52, 15.72], [1.26, 2.52, 16.61], [1.25, 3.77, 17.49], [0.0, 3.77, 18.43], [5.03, 2.51, 19.37], [1.33, 2.51, 20.22], [1.73, 3.82, 20.97], [4.79, 3.78, 6.75], [1.15, 3.77, 7.52], [2.66, 1.26, 7.77], [2.51, 0.0, 8.6], [3.77, 0.0, 9.5], [3.78, 1.26, 10.39], [2.52, 1.26, 11.27], [2.52, 0.0, 12.16], [3.77, 0.0, 13.05], [3.77, 1.26, 13.94], [2.52, 1.26, 14.83], [2.52, 0.0, 15.72], [3.77, 0.0, 16.61], [3.78, 1.26, 17.49], [2.51, 1.26, 18.33], [2.53, 0.0, 19.17], [3.7, 5.02, 20.17], [3.29, 1.24, 20.97], [2.27, 1.26, 6.75], [3.67, 1.26, 7.52], [2.66, 3.78, 7.77], [2.51, 2.52, 8.6], [3.77, 2.52, 9.5], [3.78, 3.77, 10.39], [2.52, 3.77, 11.27], [2.52, 2.52, 12.16], [3.77, 2.52, 13.05], [3.77, 3.77, 13.94], [2.52, 3.77, 14.83], [2.52, 2.52, 15.72], [3.77, 2.52, 16.61], [3.78, 3.77, 17.5], [2.52, 3.77, 18.34], [2.5, 2.51, 19.19], [3.67, 2.51, 20.16], [3.35, 3.76, 20.97], [2.27, 3.78, 6.75], [3.67, 3.77, 7.52], [3.05, 4.07, 43.65], [0.63, 2.15, 43.65], [4.35, 0.6, 43.1], [1.84, 3.11, 42.57], [2.92, 1.57, 42.02], [0.76, 4.66, 42.02], [0.78, 2.17, 40.9], [2.9, 4.05, 40.89], [1.84, 0.6, 40.4], [4.36, 3.12, 39.68], [0.54, 4.86, 39.27], [3.14, 1.37, 39.27], [3.14, 3.88, 37.95], [0.53, 2.35, 37.96], [4.36, 0.6, 37.57], [1.84, 3.11, 36.81], [2.9, 1.52, 36.34], [0.77, 4.71, 36.33], [0.77, 2.19, 35.2], [2.9, 4.04, 35.2], [1.84, 0.6, 34.72], [4.35, 3.12, 33.96], [0.54, 4.86, 33.58], [3.14, 1.37, 33.58], [3.14, 3.88, 32.24], [0.53, 2.35, 32.24], [4.36, 0.6, 31.86], [1.84, 3.11, 31.09], [2.9, 1.52, 30.62], [0.77, 4.71, 30.62], [0.77, 2.19, 29.48], [2.9, 4.04, 29.48], [1.84, 0.6, 29.01], [4.35, 3.12, 28.24], [0.54, 4.86, 27.86], [3.14, 1.37, 27.86], [3.08, 3.91, 26.65], [0.51, 2.36, 26.51], [4.34, 0.59, 26.15], [1.85, 3.16, 25.45], [2.96, 1.64, 24.87], [0.72, 4.7, 24.79], [0.81, 2.14, 23.85], [3.03, 4.24, 24.1], [1.88, 0.66, 23.31], [4.35, 3.26, 22.85], [1.22, 4.07, 22.26], [3.66, 1.2, 22.35]], "relaxed_positions_A": [[0.15, 1.26, 7.77], [5.03, 0.0, 8.6], [1.26, 0.0, 9.5], [1.26, 1.26, 10.39], [5.03, 1.26, 11.27], [0.0, 0.0, 12.16], [1.26, 0.0, 13.05], [1.26, 1.26, 13.94], [0.0, 1.26, 14.83], [0.0, 0.0, 15.72], [1.26, 0.0, 16.61], [1.25, 1.26, 17.5], [0.0, 1.26, 18.44], [0.01, 0.0, 19.36], [1.36, 0.02, 20.15], [1.7, 1.23, 21.03], [4.79, 1.26, 6.75], [1.15, 1.26, 7.52], [0.15, 3.78, 7.77], [5.03, 2.52, 8.6], [1.26, 2.52, 9.5], [1.26, 3.77, 10.39], [5.03, 3.77, 11.27], [0.0, 2.52, 12.16], [1.26, 2.52, 13.05], [1.26, 3.77, 13.94], [0.0, 3.77, 14.83], [0.0, 2.52, 15.72], [1.26, 2.52, 16.61], [1.25, 3.77, 17.5], [0.01, 3.77, 18.44], [5.03, 2.51, 19.38], [1.33, 2.52, 20.23], [1.73, 3.82, 20.97], [4.79, 3.78, 6.75], [1.15, 3.77, 7.52], [2.66, 1.26, 7.77], [2.51, 0.0, 8.6], [3.77, 0.0, 9.5], [3.78, 1.26, 10.39], [2.52, 1.26, 11.27], [2.52, 0.0, 12.16], [3.77, 0.0, 13.05], [3.77, 1.26, 13.94], [2.52, 1.26, 14.83], [2.52, 0.0, 15.72], [3.77, 0.0, 16.61], [3.78, 1.26, 17.5], [2.51, 1.26, 18.34], [2.53, 0.0, 19.18], [3.7, 5.02, 20.18], [3.29, 1.24, 20.98], [2.27, 1.26, 6.75], [3.67, 1.26, 7.52], [2.66, 3.78, 7.77], [2.51, 2.52, 8.6], [3.77, 2.52, 9.5], [3.78, 3.77, 10.39], [2.52, 3.77, 11.27], [2.52, 2.52, 12.16], [3.77, 2.52, 13.05], [3.77, 3.77, 13.94], [2.52, 3.77, 14.83], [2.52, 2.52, 15.72], [3.77, 2.52, 16.61], [3.79, 3.77, 17.5], [2.52, 3.77, 18.34], [2.5, 2.51, 19.2], [3.67, 2.51, 20.17], [3.35, 3.76, 20.98], [2.27, 3.78, 6.75], [3.67, 3.77, 7.52], [3.04, 4.06, 43.67], [0.62, 2.14, 43.67], [4.34, 0.59, 43.13], [1.83, 3.1, 42.59], [2.91, 1.56, 42.04], [0.75, 4.65, 42.05], [0.77, 2.17, 40.92], [2.89, 4.05, 40.92], [1.83, 0.59, 40.42], [4.35, 3.11, 39.7], [0.53, 4.85, 39.29], [3.13, 1.36, 39.29], [3.13, 3.87, 37.98], [0.52, 2.34, 37.98], [4.35, 0.59, 37.6], [1.83, 3.11, 36.83], [2.89, 1.51, 36.36], [0.76, 4.7, 36.36], [0.76, 2.18, 35.22], [2.89, 4.03, 35.22], [1.83, 0.59, 34.75], [4.34, 3.11, 33.98], [0.53, 4.85, 33.6], [3.13, 1.36, 33.6], [3.13, 3.87, 32.26], [0.52, 2.34, 32.26], [4.35, 0.59, 31.88], [1.83, 3.11, 31.11], [2.89, 1.51, 30.64], [0.76, 4.7, 30.64], [0.76, 2.18, 29.5], [2.89, 4.03, 29.5], [1.83, 0.59, 29.03], [4.34, 3.11, 28.26], [0.53, 4.85, 27.88], [3.13, 1.36, 27.88], [3.08, 3.91, 26.68], [0.5, 2.35, 26.54], [4.32, 0.58, 26.13], [1.84, 3.17, 25.47], [2.96, 1.66, 24.89], [0.7, 4.68, 24.8], [0.79, 2.12, 23.88], [3.02, 4.25, 24.13], [1.88, 0.67, 23.3], [4.34, 3.28, 22.87], [1.21, 4.08, 22.28], [3.66, 1.22, 22.37]], "largest_force_eV_per_A": 0.09}, "notes_on_the_results": {"warnings": ["Alone, the slab of C has states deep in its gap, as a face that isn't fully reconstructed does. Its bare levels, the dipole and the work may therefore be far from a real surface's, and so may the line-up where the crystals hardly bond."]}, "run_times": ["structure search with the learned potential PET-MAD and D3 (120 atoms): 328 s on 16 vCPUs (Intel Xeon).", "r²SCAN+rVV10 potentials and edges of a bulk crystal in our DFT code, 2 runs (2 to 12 atoms): 5 to 7 s each on 16 vCPUs (AMD EPYC).", "HSE06 band edges of a bulk crystal in our DFT code, 2 runs (2 to 12 atoms): 4 to 8 s each on 16 vCPUs (AMD EPYC).", "r²SCAN+rVV10 relaxation of a slab in our DFT code, 3 runs (48 to 120 atoms): 41 to 568 s each on 16 vCPUs (AMD EPYC).", "r²SCAN+rVV10 single point of a slab in our DFT code, 3 runs (48 to 120 atoms): 20 to 54 s each on 16 vCPUs (AMD EPYC, Intel Xeon)."]}